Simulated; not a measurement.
{"material": "I-4 Cu₂ZnGeTe₄(001) on P4mm BaTiO₃(210)", "family": "junctions of semiconductors and insulators", "design": {"substrate": "BaTiO3", "film": "Cu2ZnGeTe4", "fit": 1}, "method": "One abrupt interface between two stoichiometric slabs in vacuum, at 0 K, with the film strained to the substrate. Indices are on the axes of each space group's standard setting. Each crystal was relaxed beforehand in r²SCAN+rVV10 in VASP. The learned potential PET-MAD ranked its faces and endings, and with D3 chose the arrangement, and but for magnetic metals and some other magnets set the film's thinning and inner displacements and each slab's far face, which DFT holds as they are. r²SCAN+rVV10 in our DFT code (PAW, 480 eV, dipole correction) relaxed up to 6 Å on each side of the interface, and the same atoms of each slab alone, for up to three pairs of endings. The values are those of the pair with the highest work of separation less the cost of its two cuts, which is the potential's less what the bare slabs gain in DFT. Band edges are those of the unstrained bulk crystals in HSE06, plus any spin–orbit shift from r²SCAN in VASP, lined up by the atoms' potentials in each slab's middle, and followed to the interface along any field there.", "check_against_measurements": {"summary": "The valence offsets were compared with published measurements on 103 pairs, whatever face was measured, and the conduction offsets on 40, many of them derived from measured gaps. They were 0.91 and 0.93 eV off (root mean square). Half of the valence offsets were within 0.38 eV, but 19 missed by over 1 eV, and the worst by 3.9 eV. Sorted afterwards, those with a face that is said to be made neutral by a partly filled plane, or with a warning of a field, did no better than predicting no change, and those with a gap of over 6 eV were about 1.2 eV off. The work and the dipole are unchecked. About a fifth of the library was added after this comparison: most of its magnets, ordered alloys and semimetals, every crystal of over 24 atoms, and those with Pr, Nd or a noble gas.", "properties": {"valence offset": {"bar": "missed, with a mean error in a change of 0.92 eV, against a bar of 0.35 and 1.76 for predicting no change", "least_change_taken_as_resolved": "0.95 eV"}, "conduction offset": {"bar": "missed, with a mean error in a change of 0.70 eV, against a bar of 0.35 and 1.42 for predicting no change", "least_change_taken_as_resolved": "0.95 eV"}}}, "warnings": ["Cu₂ZnGeTe₄'s bare levels, and so the dipole, are those of its partly filled plane, and may be far from a real surface's.", "Spin–orbit coupling may close or invert Cu₂ZnGeTe₄'s gap, which these edges don't allow for, so they may be out by a few tenths of an eV.", "Nothing tests whether the two crystals would react, or whether this interface could be grown. Other faces, endings or oxygen contents can give very different values."], "caution": "Some of these results are doubtful; see the notes after them.", "substrate": {"formula": "BaTiO3", "space_group": "P4mm", "lattice_lengths_A": [3.976, 3.976, 4.038], "face": "(210)", "cells_in_the_ending": 1, "outer_planes_before_relaxing": "BaO, TiO₂ at 0.9 Å, BaO at 1.8 Å, TiO₂ at 2.7 Å", "hse06_gap_eV": 3.28, "r2scan_rvv10_gap_without_spin_orbit_coupling_eV": 2.21, "spin_orbit_coupling_included": true, "bare_ionisation_energy_eV": 5.13, "bare_electron_affinity_eV": 1.85}, "film": {"formula": "Cu2ZnGeTe4", "space_group": "I-4", "lattice_lengths_A": [5.994, 5.994, 11.93], "face": "(001)", "cells_in_the_ending": 2, "outer_planes_before_relaxing": "CuGe, Te₄ at 1.5 Å, Cu₂Zn₂ at 3.0 Å", "note": "The lattice lengths are the unstrained crystal's, and the bare levels the strained film's.", "hse06_gap_eV": 0.39, "r2scan_rvv10_gap_without_spin_orbit_coupling_eV": 0.04, "spin_orbit_coupling_included": true, "bare_ionisation_energy_eV": 5.48, "bare_electron_affinity_eV": 5.09}, "fit": "2 cells of Cu₂ZnGeTe₄(001) on 2 of BaTiO₃(210), with [110] along [001], in 71.8 Å² and 174 atoms; the film is strained by +4.9% and −4.7% in the plane and +0.0% along its normal", "values": {"valence_offset_eV": 2.27, "conduction_offset_eV": -0.62, "work_of_separation_J_per_m2": 1.28, "shortest_distance_across_A": 1.79, "interface_dipole_eV": 2.62, "alignment": "straddling (type I), with the lower conduction edge in Cu₂ZnGeTe₄ and the higher valence edge in Cu₂ZnGeTe₄"}, "standard_errors": {}, "definitions": {"valence_offset_eV": "The film's valence edge less the substrate's.", "conduction_offset_eV": "The film's conduction edge less the substrate's.", "work_of_separation_J_per_m2": "The energy to part the interface into two relaxed slabs, with the film still strained.", "shortest_distance_across_A": "The shortest distance between an atom of the substrate and one of the film.", "interface_dipole_eV": "How far joining raises the film's levels against the substrate's, from where a common vacuum level puts them."}, "search": ["the learned potential PET-MAD, with D3's dispersion, relaxed 32 placings of 2 pairs of endings, and has a work of separation of 1.33 J/m² for this one", "BaTiO₃ ends, before relaxing and in one cell of its face, in BaO, TiO₂ at 0.9 Å, BaO at 1.8 Å, TiO₂ at 2.7 Å", "Cu₂ZnGeTe₄(001) is made neutral by a partly filled outer plane, and ends, before relaxing and in 2 cells of its face, in CuGe, Te₄ at 1.5 Å, Cu₂Zn₂ at 3.0 Å"], "other_endings": ["in the same DFT with BaTiO₃ ending in TiO₂, BaO at 0.9 Å, TiO₂ at 1.8 Å, BaO at 2.7 Å, which ranks 0.16 J/m² behind: valence offset +2.30 eV, conduction offset −0.59 eV, dipole +1.41 eV and work of separation 1.12 J/m² (its joined cell's furthest atom, of Ge, moved 1.17 Å; less sure, for a field in a slab, next to no gap in the joined cell and a rearranged bare slab)"], "bonding": "shortest distance across 1.79 Å (Ge–O, the film's atom first); contacts within 1.17 times their covalent radii and 0.7 Å of both atoms' shortest: Ge–O 1.4 per nm² at 1.79 Å, Cu–O 1.4 per nm² at 1.90 Å, Te–Ba 11.1 per nm² at 3.60–4.08 Å", "structure": {"cell_A": [[8.076, 0.0, 0.0], [0.0, 8.891, 0.0], [0.0, 0.0, 56.0]], "symbols": "Ti O O Ba O Ti O O Ba O Ti O O Ba O Ti O O Ba O Ti O O Ba O Ti O O Ba O Ti O O Ba O Ti O O Ba O Ti O O Ba O Ti O O Ba O Ti O O Ba O Ti O O Ba O Ti O O Ba O Ti O O Ba O Ti O O Ba O Ti O O Ba O Ti O O Ba O Ti O O Ba O Ti O O Ba O Ti O O Ba O Ti O O Ba O Ti O O Ba O Cu Ge Te Te Te Te Cu Zn Cu Zn Te Te Te Te Cu Ge Cu Ge Te Te Te Te Cu Zn Cu Zn Te Te Te Te Cu Ge Cu Ge Te Te Te Te Cu Zn Cu Zn Te Te Te Te Cu Ge Cu Ge Te Te Te Te Cu Zn Cu Zn Te Te Te Te Cu Ge", "substrate_atoms": 110, "positions_from_the_learned_potential_A": [[2.06, 2.87, 7.04], [3.88, 2.6, 6.61], [2.0, 7.29, 7.05], [8.07, 8.81, 7.69], [1.98, 4.44, 7.79], [2.08, 6.33, 8.5], [3.95, 6.26, 8.72], [1.95, 1.78, 8.44], [0.0, 3.65, 9.63], [1.95, 8.06, 9.6], [2.09, 0.82, 10.53], [3.93, 0.91, 10.39], [1.97, 5.27, 10.54], [0.01, 7.05, 11.31], [1.96, 2.62, 11.32], [2.09, 4.45, 12.24], [3.95, 4.45, 12.24], [1.97, 0.0, 12.24], [0.01, 1.78, 13.13], [1.97, 6.22, 13.13], [2.09, 8.0, 14.02], [3.95, 8.0, 14.02], [1.97, 3.56, 14.02], [0.01, 5.33, 14.91], [1.97, 0.89, 14.91], [2.09, 2.67, 15.8], [3.95, 2.67, 15.8], [1.97, 7.11, 15.8], [0.01, 0.0, 16.69], [1.97, 4.45, 16.69], [2.09, 6.22, 17.58], [3.95, 6.22, 17.58], [1.97, 1.78, 17.58], [0.01, 3.56, 18.47], [1.97, 8.0, 18.47], [2.09, 0.89, 19.36], [3.95, 0.89, 19.36], [1.97, 5.33, 19.36], [0.01, 7.15, 20.28], [1.97, 2.7, 20.24], [2.12, 4.48, 21.09], [3.93, 4.44, 21.16], [1.97, 0.05, 21.1], [0.0, 1.72, 21.98], [1.96, 6.19, 22.04], [2.06, 7.91, 23.01], [3.95, 7.98, 22.94], [1.98, 3.5, 22.91], [8.04, 5.34, 23.91], [1.94, 0.82, 23.96], [2.09, 2.63, 24.49], [3.91, 2.5, 24.71], [1.96, 7.15, 24.63], [0.0, 8.77, 25.65], [1.86, 4.24, 25.55], [6.1, 2.87, 7.04], [7.92, 2.6, 6.61], [6.03, 7.29, 7.05], [4.03, 8.81, 7.69], [6.01, 4.44, 7.79], [6.12, 6.33, 8.5], [7.98, 6.26, 8.72], [5.99, 1.78, 8.44], [4.04, 3.65, 9.63], [5.99, 8.06, 9.6], [6.13, 0.82, 10.53], [7.97, 0.91, 10.39], [6.01, 5.27, 10.54], [4.05, 7.05, 11.31], [6.0, 2.62, 11.32], [6.13, 4.45, 12.24], [7.99, 4.45, 12.24], [6.01, 0.0, 12.24], [4.05, 1.78, 13.13], [6.01, 6.22, 13.13], [6.13, 8.0, 14.02], [7.99, 8.0, 14.02], [6.01, 3.56, 14.02], [4.05, 5.33, 14.91], [6.01, 0.89, 14.91], [6.13, 2.67, 15.8], [7.99, 2.67, 15.8], [6.01, 7.11, 15.8], [4.05, 0.0, 16.69], [6.01, 4.45, 16.69], [6.13, 6.22, 17.58], [7.99, 6.22, 17.58], [6.01, 1.78, 17.58], [4.05, 3.56, 18.47], [6.01, 8.0, 18.47], [6.13, 0.89, 19.36], [7.99, 0.89, 19.36], [6.01, 5.33, 19.36], [4.06, 7.14, 20.28], [6.01, 2.68, 20.22], [6.14, 4.49, 21.11], [7.98, 4.45, 21.17], [6.01, 0.03, 21.1], [4.06, 1.72, 21.98], [5.99, 6.16, 22.04], [6.09, 7.97, 23.04], [7.99, 7.99, 22.93], [6.02, 3.47, 22.88], [4.04, 5.33, 24.08], [5.96, 0.8, 23.96], [6.15, 2.71, 24.54], [8.0, 2.47, 24.7], [6.01, 7.14, 24.63], [4.05, 8.78, 25.66], [5.96, 4.24, 25.46], [2.17, 0.72, 48.15], [6.4, 1.35, 49.39], [0.75, 4.11, 48.99], [0.23, 8.41, 49.22], [4.34, 8.6, 48.94], [3.58, 4.3, 49.0], [0.06, 1.97, 47.64], [0.17, 6.29, 47.57], [4.17, 6.35, 47.56], [4.09, 2.18, 47.53], [2.22, 6.4, 45.93], [6.17, 6.43, 46.0], [6.18, 1.93, 46.0], [1.99, 2.01, 45.88], [2.16, 4.2, 44.53], [6.19, 4.2, 44.54], [6.2, 8.64, 44.53], [2.16, 8.64, 44.54], [0.1, 8.6, 42.94], [0.18, 4.25, 42.94], [4.13, 4.15, 42.94], [4.22, 8.69, 42.94], [0.14, 6.42, 41.57], [0.14, 1.98, 41.57], [4.18, 1.98, 41.57], [4.18, 6.42, 41.57], [2.2, 1.93, 39.98], [6.15, 2.02, 39.98], [6.24, 6.38, 39.98], [2.12, 6.46, 39.98], [2.16, 8.64, 38.56], [6.19, 8.64, 38.57], [6.2, 4.2, 38.56], [2.16, 4.2, 38.57], [0.1, 4.15, 36.97], [0.18, 8.69, 36.97], [4.13, 8.6, 36.97], [4.22, 4.25, 36.97], [0.14, 1.98, 35.6], [0.14, 6.42, 35.6], [4.18, 6.42, 35.6], [4.18, 1.98, 35.6], [2.2, 6.38, 34.02], [6.15, 6.46, 34.02], [6.24, 1.93, 34.02], [2.12, 2.02, 34.02], [2.16, 4.2, 32.6], [6.19, 4.2, 32.6], [6.2, 8.64, 32.6], [2.16, 8.64, 32.6], [0.08, 8.58, 31.06], [0.19, 4.22, 31.01], [4.13, 4.13, 31.01], [4.22, 8.71, 31.0], [0.13, 6.45, 29.68], [0.07, 1.9, 29.62], [4.21, 1.99, 29.56], [4.27, 6.39, 29.63], [2.14, 1.96, 28.04], [6.17, 1.89, 27.96], [6.28, 6.69, 28.04], [2.16, 6.51, 28.12], [6.74, 4.32, 27.23], [1.06, 4.26, 27.15]], "relaxed_positions_A": [[2.06, 2.87, 7.04], [3.88, 2.6, 6.61], [2.0, 7.29, 7.05], [8.07, 8.81, 7.69], [1.98, 4.44, 7.79], [2.08, 6.33, 8.5], [3.95, 6.26, 8.72], [1.95, 1.78, 8.44], [0.0, 3.65, 9.63], [1.95, 8.06, 9.6], [2.09, 0.82, 10.53], [3.93, 0.91, 10.39], [1.97, 5.27, 10.54], [0.01, 7.05, 11.31], [1.96, 2.62, 11.32], [2.09, 4.45, 12.24], [3.95, 4.45, 12.24], [1.97, 0.0, 12.24], [0.01, 1.78, 13.13], [1.97, 6.22, 13.13], [2.09, 8.0, 14.02], [3.95, 8.0, 14.02], [1.97, 3.56, 14.02], [0.01, 5.33, 14.91], [1.97, 0.89, 14.91], [2.09, 2.67, 15.8], [3.95, 2.67, 15.8], [1.97, 7.11, 15.8], [0.01, 0.0, 16.69], [1.97, 4.45, 16.69], [2.09, 6.22, 17.58], [3.95, 6.22, 17.58], [1.97, 1.78, 17.58], [0.01, 3.56, 18.47], [1.97, 8.0, 18.47], [2.09, 0.89, 19.36], [3.95, 0.89, 19.36], [1.97, 5.33, 19.36], [0.0, 7.14, 20.27], [1.97, 2.7, 20.25], [2.11, 4.48, 21.08], [3.94, 4.45, 21.17], [1.97, 0.05, 21.1], [-0.0, 1.72, 21.98], [1.95, 6.19, 22.03], [2.06, 7.91, 22.98], [3.95, 7.99, 22.93], [1.98, 3.52, 22.93], [8.04, 5.35, 23.92], [1.93, 0.83, 23.95], [2.07, 2.64, 24.5], [3.89, 2.5, 24.71], [1.96, 7.16, 24.62], [-0.0, 8.75, 25.61], [1.83, 4.22, 25.59], [6.1, 2.87, 7.04], [7.92, 2.6, 6.61], [6.03, 7.29, 7.05], [4.03, 8.81, 7.69], [6.01, 4.44, 7.79], [6.12, 6.33, 8.5], [7.98, 6.26, 8.72], [5.99, 1.78, 8.44], [4.04, 3.65, 9.63], [5.99, 8.06, 9.6], [6.13, 0.82, 10.53], [7.97, 0.91, 10.39], [6.01, 5.27, 10.54], [4.05, 7.05, 11.31], [6.0, 2.62, 11.32], [6.13, 4.45, 12.24], [7.99, 4.45, 12.24], [6.01, 0.0, 12.24], [4.05, 1.78, 13.13], [6.01, 6.22, 13.13], [6.13, 8.0, 14.02], [7.99, 8.0, 14.02], [6.01, 3.56, 14.02], [4.05, 5.33, 14.91], [6.01, 0.89, 14.91], [6.13, 2.67, 15.8], [7.99, 2.67, 15.8], [6.01, 7.11, 15.8], [4.05, 0.0, 16.69], [6.01, 4.45, 16.69], [6.13, 6.22, 17.58], [7.99, 6.22, 17.58], [6.01, 1.78, 17.58], [4.05, 3.56, 18.47], [6.01, 8.0, 18.47], [6.13, 0.89, 19.36], [7.99, 0.89, 19.36], [6.01, 5.33, 19.36], [4.05, 7.14, 20.27], [6.01, 2.69, 20.23], [6.14, 4.48, 21.1], [7.98, 4.45, 21.17], [6.0, 0.04, 21.1], [4.06, 1.72, 21.98], [5.99, 6.18, 22.03], [6.09, 7.95, 23.0], [7.99, 8.0, 22.93], [6.01, 3.5, 22.9], [4.03, 5.32, 24.04], [5.95, 0.81, 23.95], [6.13, 2.69, 24.54], [7.98, 2.49, 24.69], [6.0, 7.15, 24.62], [4.05, 8.76, 25.62], [5.92, 4.21, 25.51], [2.24, 0.71, 48.22], [6.46, 1.35, 49.46], [0.82, 4.1, 49.06], [0.3, 8.41, 49.29], [4.4, 8.59, 49.01], [3.65, 4.29, 49.07], [0.12, 1.96, 47.71], [0.23, 6.28, 47.64], [4.24, 6.34, 47.63], [4.16, 2.17, 47.6], [2.29, 6.39, 45.99], [6.23, 6.43, 46.07], [6.24, 1.92, 46.07], [2.06, 2.01, 45.94], [2.22, 4.19, 44.6], [6.26, 4.19, 44.61], [6.26, 8.64, 44.6], [2.22, 8.64, 44.61], [0.16, 8.59, 43.01], [0.24, 4.24, 43.01], [4.2, 4.15, 43.01], [4.28, 8.69, 43.01], [0.21, 6.42, 41.64], [0.2, 1.97, 41.64], [4.24, 1.97, 41.64], [4.24, 6.42, 41.64], [2.27, 1.92, 40.05], [6.22, 2.01, 40.05], [6.31, 6.37, 40.05], [2.18, 6.46, 40.05], [2.22, 8.64, 38.63], [6.26, 8.64, 38.64], [6.26, 4.19, 38.63], [2.22, 4.19, 38.64], [0.16, 4.15, 37.04], [0.24, 8.69, 37.04], [4.2, 8.59, 37.04], [4.28, 4.24, 37.04], [0.21, 1.97, 35.67], [0.2, 6.42, 35.67], [4.24, 6.42, 35.67], [4.24, 1.97, 35.67], [2.27, 6.37, 34.09], [6.22, 6.46, 34.09], [6.31, 1.92, 34.09], [2.18, 2.01, 34.09], [2.22, 4.19, 32.67], [6.26, 4.19, 32.67], [6.26, 8.64, 32.67], [2.22, 8.64, 32.67], [0.14, 8.58, 31.13], [0.25, 4.21, 31.08], [4.19, 4.11, 31.08], [4.3, 8.67, 31.01], [0.22, 6.46, 29.8], [0.14, 1.89, 29.71], [4.31, 1.99, 29.63], [4.4, 6.29, 29.62], [2.23, 1.96, 28.12], [6.26, 1.85, 28.0], [6.45, 6.62, 28.08], [2.21, 6.51, 28.2], [6.84, 4.25, 27.17], [1.17, 4.25, 27.26]], "largest_force_eV_per_A": 0.032}, "notes_on_the_results": {"known_limit": "Our DFT code often warns that a k-mesh, which is shifted off Γ, lacks the crystal's symmetry. For 107 bulk crystals with that warning, the HSE06 gaps were within 0.1 eV of VASP's. Its effect on the slabs is untested. ", "warnings": ["The slab of Cu₂ZnGeTe₄ carries a field, by which its levels are put 0.14 eV higher at the interface than in its middle. The values are less sure for that.", "The joined cell has next to no gap in r²SCAN, so the offsets depend on how the states there are filled.", "Alone, the slab of Cu₂ZnGeTe₄ has rearranged, moving an atom of Ge by 1.7 Å. Its bare levels are that slab's, and the work is measured against it."]}, "run_times": ["structure search with the learned potential PET-MAD and D3 (174 atoms): 493 s on 16 vCPUs (AMD EPYC).", "r²SCAN+rVV10 potentials and edges of a bulk crystal in our DFT code, 2 runs (5 to 8 atoms): 7 to 10 s each on 16 vCPUs (AMD EPYC, Intel Xeon).", "HSE06 band edges of a bulk crystal in our DFT code, 2 runs (5 to 8 atoms): 14 to 16 s each on 16 vCPUs (AMD EPYC, Intel Xeon).", "r²SCAN+rVV10 relaxation of a slab in our DFT code, 5 runs (64 to 174 atoms): 120 to 1,161 s each on 16 vCPUs (AMD EPYC, Intel Xeon).", "r²SCAN+rVV10 single point of a slab in our DFT code, 2 runs (174 atoms): 358 to 495 s each on 60 vCPUs (AMD EPYC).", "r²SCAN+rVV10 single point of a slab in our DFT code, 3 runs (64 to 110 atoms): 102 to 228 s each on 16 vCPUs (AMD EPYC, Intel Xeon)."]}